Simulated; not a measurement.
{"material": "P-6m2 WC(11-20) on Cmc2₁ Si₂N₂O(100)", "family": "metals on semiconductors and insulators", "design": {"substrate": "Si2N2O", "film": "WC", "fit": 1}, "method": "One abrupt interface between two stoichiometric slabs in vacuum, at 0 K, with the film strained to the substrate. Indices are on the axes of each space group's standard setting. Each crystal was relaxed beforehand in r²SCAN+rVV10 in VASP. The learned potential PET-MAD ranked its faces and endings, and with D3 chose the arrangement, and but for magnetic metals and some other magnets set the film's thinning and inner displacements and each slab's far face, which DFT holds as they are. r²SCAN+rVV10 in our DFT code (PAW, 480 eV, dipole correction) relaxed up to 6 Å on each side of the interface, and the same atoms of each slab alone, for up to three pairs of endings. The values are those of the pair with the highest work of separation less the cost of its two cuts, which is the potential's less what the bare slabs gain in DFT. Band edges are those of the unstrained bulk crystals in HSE06, plus any spin–orbit shift from r²SCAN in VASP, lined up by the atoms' potentials in each slab's middle, and followed to the interface along any field there.", "check_against_measurements": {"summary": "The barriers were compared with published measurements on 249 pairs, whatever face was measured and with a pair's two barriers related by its measured gap, and were 0.45 eV off for electrons and 0.53 for holes (root mean square), with the largest misses on wide gaps. Their differences between two substrates under one metal beat predicting none, though for electrons only narrowly without the gaps of over 5 eV, but those between two metals on one substrate didn't: they were 0.44 eV off against 0.38, though 70% of those measured at 0.2 eV or more had the right sign. The works were compared with those of 62 pairs, mostly from liquid drops on ceramics or glass and then raised by 28% (the median by which the solid metals' calculated surface energies exceed their liquids' measured surface tensions), and were 0.76 J/m² too high on average, most of all on nitrides, SiC and diamond, and their differences were worse than predicting none (1.04 against 0.54 J/m²). The dipole is unchecked. Where two metals' barriers were calculated to differ by 0.65 eV or more, the measured difference was typically a third of that, so a ranking of metals is the calculation's, and may not hold in real contacts. The 25 electron barriers that were calculated at 0.6 eV or less, with 1.5 eV or more for holes, were 0.5 eV too low on average. About a fifth of the library was added after this comparison: most of its magnets, ordered alloys and semimetals, every crystal of over 24 atoms, and those with Pr, Nd or a noble gas. Eleven electron barriers with those metals, seven of them Cr's, were then 0.77 eV off, or 0.43 without Cr on BN, which was 2.2 eV too low. Three more were stopped unfinished.", "properties": {"electron barrier": {"bar": "missed, with an error in a change of substrate of 0.63 eV, against a bar of 0.40 and 1.31 for predicting no change", "least_change_taken_as_resolved": "0.65 eV"}, "hole barrier": {"bar": "missed, with an error in a change of substrate of 0.80 eV, against a bar of 0.40 and 1.71 for predicting no change", "least_change_taken_as_resolved": "0.8 eV"}}, "failed": {"a barrier's change between two metals on one substrate": "an error of 0.44 eV, against a bar of 0.40 and 0.38 for predicting no change", "work of separation": "an error in a change of 1.04 J/m², against a bar of 0.45 and 0.54 for predicting no change"}}, "known_limit": "Against measurements of liquid metals on crystals with a gap, this method's works of separation did worse than predicting no change. They are those of ideal, clean faces, and can be many times the measured ones, above all on diamond, SiC and nitrides.", "warnings": ["Nothing tests how far the two crystals would react in time, or whether this interface could be grown. Other faces, endings or oxygen contents can give very different values."], "caution": "Some of these results are doubtful; see the notes after them.", "substrate": {"formula": "Si2N2O", "space_group": "Cmc2_1", "lattice_lengths_A": [8.874, 5.489, 4.849], "face": "(100)", "cells_in_the_ending": 1, "outer_planes_before_relaxing": "O, Si₂ at 1.6 Å, N₂ at 1.9 Å, N₂ at 2.5 Å (the cut goes through a plane of O₂, and leaves it partly filled, with O)", "on_the_relaxed_bare_face": "each element's outermost atom lies at a depth of 0.0 Å for O, 1.2 Å for Si and 1.4 Å for N", "hse06_gap_eV": 6.65, "r2scan_rvv10_gap_without_spin_orbit_coupling_eV": 5.54, "spin_orbit_coupling_included": false, "bare_ionisation_energy_eV": 8.07, "bare_electron_affinity_eV": 1.41}, "film": {"formula": "WC", "space_group": "P-6m2", "lattice_lengths_A": [2.905, 2.905, 2.833], "face": "(11-20)", "cells_in_the_ending": 1, "outer_planes_before_relaxing": "WC, WC at 1.5 Å, WC at 2.9 Å", "on_the_relaxed_bare_face": "each element's outermost atom lies at a depth of 0.0 Å for W and 0.0 Å for C", "note": "The lattice lengths are the unstrained crystal's, and the bare levels the strained film's.", "bare_work_function_eV": 4.69}, "fit": "2 cells of WC(11-20) on 1 of Si₂N₂O(100), with [1-100] along [001], in 26.6 Å² and 82 atoms; the film is strained by −3.1% and −3.6% in the plane and +2.0% along its normal", "values": {"electron_barrier_eV": 3.97, "hole_barrier_eV": 2.69, "work_of_separation_J_per_m2": 2.84, "shortest_distance_across_A": 2.03, "interface_dipole_eV": -0.69}, "standard_errors": {}, "definitions": {"electron_barrier_eV": "The substrate's conduction edge less the Fermi level.", "hole_barrier_eV": "The Fermi level less the substrate's valence edge.", "work_of_separation_J_per_m2": "The energy to part the interface into two relaxed slabs, with the film still strained.", "shortest_distance_across_A": "The shortest distance between an atom of the substrate and one of the film.", "interface_dipole_eV": "How far joining raises the film's levels against the substrate's, from where a common vacuum level puts them."}, "search": ["the learned potential PET-MAD, with D3's dispersion, relaxed 32 placings, and has a work of separation of 2.85 J/m² for this one", "Si₂N₂O ends, before relaxing and in one cell of its face, in O, Si₂ at 1.6 Å, N₂ at 1.9 Å, N₂ at 2.5 Å (the cut goes through a plane of O₂, and leaves it partly filled, with O)", "WC ends, before relaxing and in one cell of its face, in WC, WC at 1.5 Å, WC at 2.9 Å"], "other_endings": [], "bonding": "shortest distance across 2.03 Å (W–O, the film's atom first); contacts within 1.17 times their covalent radii and 0.7 Å of both atoms' shortest: W–O 7.5 per nm² at 2.03–2.20 Å, W–Si 3.8 per nm² at 2.69 Å", "structure": {"cell_A": [[4.849, 0.0, 0.0], [0.0, 5.489, 0.0], [0.0, 0.0, 48.0]], "symbols": "O Si Si N N N N Si Si O O Si Si N N N N Si Si O O Si Si N N N N Si Si O O Si Si N N N N Si Si O O Si Si N N N N Si Si O W C W C W C W C W C W C W C W C W C W C W C W C W C W C W C W C", "substrate_atoms": 50, "positions_from_the_learned_potential_A": [[0.34, 1.61, 7.12], [0.06, 1.88, 8.59], [2.4, 3.49, 9.14], [3.22, 2.06, 9.16], [0.76, 3.45, 9.18], [0.75, 0.74, 9.77], [3.2, 4.84, 9.68], [2.41, 0.85, 10.08], [0.03, 4.72, 10.08], [0.22, 4.32, 11.65], [2.71, 1.15, 11.65], [4.85, 4.66, 13.22], [2.42, 0.83, 13.22], [3.17, 4.81, 13.58], [0.75, 0.68, 13.58], [0.75, 3.43, 14.16], [3.17, 2.06, 14.16], [2.42, 3.57, 14.52], [4.85, 1.91, 14.52], [0.25, 1.57, 16.09], [2.68, 3.92, 16.09], [4.85, 1.91, 17.66], [2.42, 3.57, 17.66], [3.17, 2.06, 18.02], [0.75, 3.43, 18.02], [0.75, 0.68, 18.59], [3.17, 4.81, 18.59], [2.42, 0.83, 18.96], [4.85, 4.66, 18.96], [0.25, 4.32, 20.52], [2.68, 1.17, 20.52], [4.85, 4.66, 22.09], [2.42, 0.83, 22.09], [3.17, 4.81, 22.45], [0.75, 0.68, 22.45], [0.75, 3.43, 23.03], [3.17, 2.06, 23.03], [2.42, 3.57, 23.39], [4.85, 1.91, 23.39], [0.29, 1.63, 24.98], [2.63, 3.92, 24.95], [0.07, 1.95, 26.56], [2.45, 3.6, 26.52], [3.23, 2.11, 26.88], [0.81, 3.45, 27.0], [0.83, 0.71, 27.51], [3.26, 4.86, 27.31], [2.52, 0.83, 27.76], [0.01, 4.69, 27.96], [3.16, 0.99, 29.29], [1.64, 4.98, 40.88], [3.12, 0.86, 40.81], [4.0, 4.98, 39.49], [0.79, 0.86, 39.48], [1.58, 4.98, 37.99], [3.22, 0.86, 37.98], [4.01, 4.98, 36.51], [0.79, 0.86, 36.51], [1.58, 4.98, 35.03], [3.22, 0.86, 35.02], [4.01, 4.98, 33.54], [0.79, 0.86, 33.55], [1.58, 4.98, 32.05], [3.2, 0.86, 32.05], [4.1, 4.96, 30.53], [0.7, 0.85, 30.75], [1.64, 2.23, 40.88], [3.12, 3.6, 40.81], [4.0, 2.23, 39.49], [0.79, 3.6, 39.48], [1.58, 2.23, 37.99], [3.22, 3.6, 37.98], [4.01, 2.23, 36.51], [0.79, 3.61, 36.51], [1.58, 2.23, 35.03], [3.22, 3.61, 35.02], [4.01, 2.24, 33.54], [0.79, 3.61, 33.55], [1.57, 2.24, 32.06], [3.23, 3.61, 32.02], [4.05, 2.23, 30.63], [0.72, 3.58, 30.74]], "relaxed_positions_A": [[0.34, 1.61, 7.12], [0.06, 1.88, 8.59], [2.4, 3.49, 9.14], [3.22, 2.06, 9.16], [0.76, 3.45, 9.18], [0.75, 0.74, 9.77], [3.2, 4.84, 9.68], [2.41, 0.85, 10.08], [0.03, 4.72, 10.08], [0.22, 4.32, 11.65], [2.71, 1.15, 11.65], [4.85, 4.66, 13.22], [2.42, 0.83, 13.22], [3.17, 4.81, 13.58], [0.75, 0.68, 13.58], [0.75, 3.43, 14.16], [3.17, 2.06, 14.16], [2.42, 3.57, 14.52], [4.85, 1.91, 14.52], [0.25, 1.57, 16.09], [2.68, 3.92, 16.09], [4.85, 1.91, 17.66], [2.42, 3.57, 17.66], [3.17, 2.06, 18.02], [0.75, 3.43, 18.02], [0.75, 0.68, 18.59], [3.17, 4.81, 18.59], [2.42, 0.83, 18.96], [4.85, 4.66, 18.96], [0.25, 4.32, 20.52], [2.68, 1.17, 20.52], [4.85, 4.66, 22.09], [2.42, 0.83, 22.09], [3.17, 4.81, 22.45], [0.75, 0.68, 22.45], [0.75, 3.43, 23.03], [3.17, 2.06, 23.03], [2.42, 3.57, 23.39], [4.85, 1.91, 23.39], [0.29, 1.63, 24.98], [2.64, 3.93, 24.95], [0.06, 1.96, 26.56], [2.45, 3.62, 26.52], [3.22, 2.13, 26.89], [0.8, 3.47, 27.0], [0.82, 0.73, 27.53], [3.24, 4.87, 27.33], [2.51, 0.85, 27.78], [-0.0, 4.7, 27.96], [3.13, 1.0, 29.31], [1.68, 4.96, 40.88], [3.15, 0.84, 40.81], [4.04, 4.96, 39.49], [0.83, 0.84, 39.48], [1.62, 4.96, 37.99], [3.26, 0.84, 37.99], [4.05, 4.96, 36.51], [0.83, 0.84, 36.51], [1.62, 4.96, 35.02], [3.25, 0.84, 35.03], [4.04, 4.96, 33.56], [0.82, 0.83, 33.55], [1.61, 4.95, 32.05], [3.24, 0.84, 32.06], [4.09, 4.94, 30.53], [0.7, 0.82, 30.74], [1.68, 2.21, 40.88], [3.15, 3.58, 40.81], [4.04, 2.21, 39.49], [0.83, 3.58, 39.48], [1.62, 2.21, 37.99], [3.26, 3.58, 37.99], [4.05, 2.21, 36.51], [0.83, 3.58, 36.51], [1.62, 2.21, 35.03], [3.26, 3.58, 35.03], [4.04, 2.21, 33.55], [0.83, 3.59, 33.56], [1.59, 2.21, 32.07], [3.27, 3.59, 32.05], [4.05, 2.25, 30.63], [0.77, 3.56, 30.72]], "largest_force_eV_per_A": 0.053}, "notes_on_the_results": {"warnings": ["The slab of Si₂N₂O carries a field, by which its levels are put 0.16 eV higher at the interface than in its middle. The values are less sure for that.", "Alone, the slab of Si₂N₂O has states deep in its gap, as a face that isn't fully reconstructed does. Its bare levels, the dipole and the work may therefore be far from a real surface's, and so may the line-up where the crystals hardly bond.", "Alone, the slab of Si₂N₂O has rearranged, moving an atom of O by 1.6 Å. Its bare levels are that slab's, and the work is measured against it."]}, "run_times": ["structure search with the learned potential PET-MAD and D3 (82 atoms): 135 s on 16 vCPUs (Intel Xeon).", "r²SCAN+rVV10 potentials and edges of a bulk crystal in our DFT code (10 atoms): 12 s on 16 vCPUs (AMD EPYC).", "HSE06 band edges of a bulk crystal in our DFT code (10 atoms): 7 s on 16 vCPUs (AMD EPYC).", "r²SCAN+rVV10 relaxation of a slab in our DFT code, 3 runs (32 to 82 atoms): 35 to 248 s each on 16 vCPUs (AMD EPYC).", "r²SCAN+rVV10 single point of a slab in our DFT code, 3 runs (32 to 82 atoms): 42 to 284 s each on 16 vCPUs (AMD EPYC, Intel Xeon)."]}